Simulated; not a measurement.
{"formula": "Ba2Cu2PaS5", "space_group": "C2/m", "property": "Bader charges", "method": {"name": "r²SCAN, with Bader's analysis of the density", "program": "our DFT code", "known_error": "In our tests on over 100 crystals, our DFT code's and VASP's mean charges of an element differed by 0.01 e in the median, and by about 0.3 e at most, in perchlorates, where our DFT code's match a calculation with all the electrons."}, "notes": ["Sites are numbered by element in the order of the structure's list, and are given only where an element's atoms differ by 0.05 e or more.", "A Bader charge is not an oxidation state: in a salt it's usually smaller, and in an alloy it also counts how the atoms share the space.", "Our own script averages the atoms' charges, and gives any maximum of the density on a bond between two like atoms of a non-metal or metalloid to those atoms.", "The values leave out spin–orbit coupling.", "The remaining notes are on the crystal's structure and ground state.", "Few compounds of Pa have been made, so a missing competing phase is likelier than usual.", "A partly filled 5f shell has several states in r²SCAN, and a calculation can end in one that is up to 0.1 eV per atom above the lowest, with another gap and another ranking of the magnetic orders.", "r²SCAN puts the filled 5f levels of protactinium too high and the empty ones too low, so the real gap may be much wider than r²SCAN's.", "r²SCAN can choose the wrong magnetic order, or give one to a crystal that really has none."], "caution": "The crystal's structure or ground state is in some doubt; see the notes after the results.", "structure": {"cell": {"a": 13.727, "b": 4.036, "c": 9.375, "beta": 115.87}, "sites": [["Ba", "4i", 0.1762, 0, 0.7006], ["Cu", "4i", 0.4478, 0, 0.7022], ["Pa", "2a", 0, 0, 0], ["S", "2d", 0, 0.5, 0.5], ["S", "4i", 0.1439, 0, 0.3076], ["S", "4i", 0.388, 0, 0.0682]], "relaxed_in": "r²SCAN", "starting_structure": "a guess, made by putting other elements into another crystal's structure, and relaxing or resizing it with learned potentials"}, "values": {"mean_charges_e": {"Ba": 1.47, "Cu": 0.46, "Pa": 2.13, "S": -1.2}, "charges_of_unlike_sites_e": {"S1": -1.24, "S2": -1.15, "S3": -1.23}, "mean_basin_volumes_Å3": {"Ba": 25.9, "Cu": 13.4, "Pa": 19.7, "S": 27.1}}, "ground_state": {"method": "r²SCAN", "program": "our DFT code", "energy_above_hull_meV_per_atom": 0, "magnetic_order": "antiferromagnetic"}, "notes_on_the_results": {"notes": ["The remaining notes are on the crystal's structure and ground state.", "The ground state's moments on protactinium are the spins alone, without the orbital moments that spin–orbit coupling brings. The real moments on protactinium, and their order, may be quite different, or they may vanish."]}, "run_times": {"this_property": ["Our DFT code, r²SCAN single point with Bader charges (20 atoms, 240 k-points, spin-polarised): 2.0 min on 16 vCPUs (Intel Xeon)."]}}